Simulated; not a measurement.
{"formula": "Sc5AsS5", "space_group": "C2/m", "property": "Bader charges", "method": {"name": "r²SCAN, with Bader's analysis of the density", "program": "our DFT code", "known_error": "In our tests on over 100 crystals, our DFT code's and VASP's mean charges of an element differed by 0.01 e in the median, and by about 0.3 e at most, in perchlorates, where our DFT code's match a calculation with all the electrons."}, "notes": ["Sites are numbered by element in the order of the structure's list, and are given only where an element's atoms differ by 0.05 e or more.", "A Bader charge is not an oxidation state: in a salt it's usually smaller, and in an alloy it also counts how the atoms share the space.", "Our own script averages the atoms' charges, and gives any maximum of the density on a bond between two like atoms of a non-metal or metalloid to those atoms.", "Electrons between the atoms, as in an electride, count as an atom's unless the density has a maximum there."], "values": {"mean_charges_e": {"Sc": 1.74, "As": -1.76, "S": -1.39}, "charges_of_unlike_sites_e": {"Sc1": 1.71, "Sc2": 1.75, "Sc3": 1.76, "S1": -1.33, "S2": -1.42, "S3": -1.4}, "mean_basin_volumes_Å3": {"Sc": 10.5, "As": 28.1, "S": 27.2}}, "structure": {"cell": {"a": 11.731, "b": 5.251, "c": 7.414, "beta": 108.35}, "sites": [["Sc", "2a", 0, 0, 0], ["Sc", "4i", 0.3338, 0, 0.66], ["Sc", "4i", 0.338, 0, 0.1771], ["As", "2b", 0, 0.5, 0], ["S", "2d", 0, 0.5, 0.5], ["S", "4i", 0.1684, 0, 0.3327], ["S", "4i", 0.1716, 0, 0.8402]], "relaxed_in": "r²SCAN", "starting_structure": "a guess, made by putting other elements into a known structure and scaling its cell"}, "ground_state": {"method": "r²SCAN", "program": "our DFT code", "energy_above_hull_meV_per_atom": 11, "magnetic_order": "none"}, "run_times": {"this_property": ["Our DFT code, r²SCAN single point with Bader charges (11 atoms, 450 k-points): 13 s on 16 vCPUs (AMD EPYC)."]}}